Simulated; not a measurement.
{"series": "Wet etching by two HF, with 3 further water molecules: Si(OH)₃ bound to N", "what_changes": "the group that leaves", "about": "These values are gathered from the members' own records, and the series may have further members that aren't given here. A pair of members is compared in the methods that have both. The methods disagree on it if two put it in opposite orders, each by more than any stated margin, and it's otherwise too close to tell if one is within that margin. Signs are counted likewise. A percentage is null where the mean size is within the margin. Agreement between methods doesn't show that they're right.", "quantities": [{"quantity": "the free-energy barrier at 25 °C, in kJ/mol, as the largest rise from the separate reactants, their complex or an intermediate", "methods_and_checks": ["Each cluster is a free molecule, whose name gives the bond that breaks after a dash, or as atoms 1 and 2 of its SMILES, and one step's rate isn't a film's etch rate. The functionals' values are def2-TZVPD single points by PySCF 2.15.1, in SMD water unless another continuum is named, on B3LYP-D4's structures, which a learned potential proposed, and with B3LYP-D4's vibrations. Any CCSD(T) is Psi4 1.11's DLPNO, with MP2's correction to the basis limit and ωB97M-V's solvation. The separate reactants are the cluster alone, and the etchant with its waters, each at 1 mol/L but for water, which is pure. Every method's barrier is along the path whose top is the lowest found by ωB97M-V, though it may start from a minimum beside that path, and every method's highest free energy is on that same path, which needn't be the lowest by the other methods. These calculations missed their check against measurements. ωB97M-V's barriers are 13 kJ/mol (17%) off on average for molecules in water, and order 49 of 53 clearly different pairs rightly, but its differences are about as far off as the measured ones are large. Against films' etch rates it's 27 kJ/mol (30%) off for Si, Ge and their compounds, and 44 (54%) too low for metals' oxides. It orders only 24 of 35 clear pairs of films rightly, and wrongly makes nitride faster than silica in dilute HF, and Ge slower than Si in H₂O₂.", "The etchant's parts start together, and the cost of bringing them together from a dilute bath is left out."], "members": [{"member": "Si(OH)₃–NH₂", "note": "Associative. Its zero leaves out the coming together of HF and HF from a dilute bath, whose free energy is +4 kJ/mol by ωB97M-V at 1 mol/L, from three waters round each.", "ωB97M-V": 16.2, "PBE0-D3(BJ)": 18.7, "r²SCAN-D4": 16.0, "LC-ωPBE-D3(BJ)": 22.0, "CCSD(T)": 16.4, "ωB97M-V in C-PCM": 14.1}, {"member": "Si(OH)₃–NHSiH₃", "note": "Associative. Its zero leaves out the coming together of HF and HF from a dilute bath, whose free energy is +4 kJ/mol by ωB97M-V at 1 mol/L, from three waters round each.", "ωB97M-V": 32.3, "PBE0-D3(BJ)": 38.1, "r²SCAN-D4": 28.4, "LC-ωPBE-D3(BJ)": 38.4, "ωB97M-V in C-PCM": 34.5}, {"member": "Si(OH)₃–N(SiH₃)₂", "note": "Associative. Its zero leaves out the coming together of HF and HF from a dilute bath, whose free energy is +4 kJ/mol by ωB97M-V at 1 mol/L, from three waters round each.", "ωB97M-V": 62.8, "PBE0-D3(BJ)": 66.8, "r²SCAN-D4": 61.3, "LC-ωPBE-D3(BJ)": 65.1, "ωB97M-V in C-PCM": 73.6}, {"member": "Si(OH)₃–NHSi(OH)₃", "note": "Associative. Its zero leaves out the coming together of HF and HF from a dilute bath, whose free energy is +4 kJ/mol by ωB97M-V at 1 mol/L, from three waters round each.", "ωB97M-V": 35.8, "PBE0-D3(BJ)": 37.1, "r²SCAN-D4": 22.1, "LC-ωPBE-D3(BJ)": 37.8, "ωB97M-V in C-PCM": 41.9}], "agreement": {"margin": 4.0, "all methods": {"on_each_member's_sign": {"agree": 4, "disagree": 0}, "on_each_pair's_order": {"agree": 5, "disagree": 1}}, "PBE0-D3(BJ) against ωB97M-V": {"on_each_member's_sign": {"agree": 4, "disagree": 0}, "on_each_pair's_order": {"agree": 5, "disagree": 0, "too_close_to_tell": 1}, "mean_difference": 3.4, "mean_absolute_difference_as_percent_of_the_mean_size": 9.2, "mean_absolute_difference_in_changes_between_members_as_percent_of_their_mean_size": 10.5}, "r²SCAN-D4 against ωB97M-V": {"on_each_member's_sign": {"agree": 4, "disagree": 0}, "on_each_pair's_order": {"agree": 5, "disagree": 0, "too_close_to_tell": 1}, "mean_difference": -4.82, "mean_absolute_difference_as_percent_of_the_mean_size": 13.1, "mean_absolute_difference_in_changes_between_members_as_percent_of_their_mean_size": 29.9}, "LC-ωPBE-D3(BJ) against ωB97M-V": {"on_each_member's_sign": {"agree": 4, "disagree": 0}, "on_each_pair's_order": {"agree": 5, "disagree": 0, "too_close_to_tell": 1}, "mean_difference": 4.05, "mean_absolute_difference_as_percent_of_the_mean_size": 11.0, "mean_absolute_difference_in_changes_between_members_as_percent_of_their_mean_size": 11.0}, "ωB97M-V in C-PCM against ωB97M-V": {"on_each_member's_sign": {"agree": 4, "disagree": 0}, "on_each_pair's_order": {"agree": 5, "disagree": 0, "too_close_to_tell": 1}, "mean_difference": 4.25, "mean_absolute_difference_as_percent_of_the_mean_size": 14.4, "mean_absolute_difference_in_changes_between_members_as_percent_of_their_mean_size": 29.7}}}, {"quantity": "the path's highest free energy above the separate reactants at 25 °C, in kJ/mol", "methods_and_checks": ["Each cluster is a free molecule, whose name gives the bond that breaks after a dash, or as atoms 1 and 2 of its SMILES, and one step's rate isn't a film's etch rate. The functionals' values are def2-TZVPD single points by PySCF 2.15.1, in SMD water unless another continuum is named, on B3LYP-D4's structures, which a learned potential proposed, and with B3LYP-D4's vibrations. Any CCSD(T) is Psi4 1.11's DLPNO, with MP2's correction to the basis limit and ωB97M-V's solvation. The separate reactants are the cluster alone, and the etchant with its waters, each at 1 mol/L but for water, which is pure. Every method's barrier is along the path whose top is the lowest found by ωB97M-V, though it may start from a minimum beside that path, and every method's highest free energy is on that same path, which needn't be the lowest by the other methods. These calculations missed their check against measurements. ωB97M-V's barriers are 13 kJ/mol (17%) off on average for molecules in water, and order 49 of 53 clearly different pairs rightly, but its differences are about as far off as the measured ones are large. Against films' etch rates it's 27 kJ/mol (30%) off for Si, Ge and their compounds, and 44 (54%) too low for metals' oxides. It orders only 24 of 35 clear pairs of films rightly, and wrongly makes nitride faster than silica in dilute HF, and Ge slower than Si in H₂O₂.", "The etchant's parts start together, and the cost of bringing them together from a dilute bath is left out."], "members": [{"member": "Si(OH)₃–NH₂", "ωB97M-V": -3.8, "PBE0-D3(BJ)": 0.9, "r²SCAN-D4": -10.7, "LC-ωPBE-D3(BJ)": 2.3, "CCSD(T)": 2.8, "ωB97M-V in C-PCM": -2.3}, {"member": "Si(OH)₃–NHSiH₃", "ωB97M-V": 32.3, "PBE0-D3(BJ)": 38.1, "r²SCAN-D4": 28.4, "LC-ωPBE-D3(BJ)": 38.4, "ωB97M-V in C-PCM": 34.5}, {"member": "Si(OH)₃–N(SiH₃)₂", "ωB97M-V": 62.8, "PBE0-D3(BJ)": 66.8, "r²SCAN-D4": 61.3, "LC-ωPBE-D3(BJ)": 65.1, "ωB97M-V in C-PCM": 73.6}, {"member": "Si(OH)₃–NHSi(OH)₃", "ωB97M-V": 35.8, "PBE0-D3(BJ)": 37.1, "r²SCAN-D4": 22.1, "LC-ωPBE-D3(BJ)": 37.8, "ωB97M-V in C-PCM": 41.9}], "agreement": {"margin": 4.0, "all methods": {"on_each_member's_sign": {"agree": 3, "disagree": 0, "too_close_to_tell": 1}, "on_each_pair's_order": {"agree": 5, "disagree": 1}}, "PBE0-D3(BJ) against ωB97M-V": {"on_each_member's_sign": {"agree": 3, "disagree": 0, "too_close_to_tell": 1}, "on_each_pair's_order": {"agree": 5, "disagree": 0, "too_close_to_tell": 1}, "mean_difference": 3.95, "mean_absolute_difference_as_percent_of_the_mean_size": 11.7, "mean_absolute_difference_in_changes_between_members_as_percent_of_their_mean_size": 7.0}, "r²SCAN-D4 against ωB97M-V": {"on_each_member's_sign": {"agree": 3, "disagree": 0, "too_close_to_tell": 1}, "on_each_pair's_order": {"agree": 5, "disagree": 0, "too_close_to_tell": 1}, "mean_difference": -6.5, "mean_absolute_difference_as_percent_of_the_mean_size": 19.3, "mean_absolute_difference_in_changes_between_members_as_percent_of_their_mean_size": 19.5}, "LC-ωPBE-D3(BJ) against ωB97M-V": {"on_each_member's_sign": {"agree": 3, "disagree": 0, "too_close_to_tell": 1}, "on_each_pair's_order": {"agree": 5, "disagree": 0, "too_close_to_tell": 1}, "mean_difference": 4.12, "mean_absolute_difference_as_percent_of_the_mean_size": 12.2, "mean_absolute_difference_in_changes_between_members_as_percent_of_their_mean_size": 7.9}, "ωB97M-V in C-PCM against ωB97M-V": {"on_each_member's_sign": {"agree": 3, "disagree": 0, "too_close_to_tell": 1}, "on_each_pair's_order": {"agree": 5, "disagree": 0, "too_close_to_tell": 1}, "mean_difference": 5.15, "mean_absolute_difference_as_percent_of_the_mean_size": 15.3, "mean_absolute_difference_in_changes_between_members_as_percent_of_their_mean_size": 15.6}}}]}